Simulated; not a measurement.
{"property": "binding of a point defect to a dislocation", "host": "Ta", "host_structure": "bcc", "dislocation": "1/2⟨111⟩ edge dislocation", "burgers_vector": "1/2⟨111⟩, 2.84 Å long", "line": "⟨112⟩", "glide_plane": "{110}", "defect": "interstitial Ta", "series": ["Interstitials at the 1/2⟨111⟩ edge dislocation in Ta, by defect", "Interstitial Ta at the dislocations of Ta, by dislocation", "Interstitial Ta at the 1/2⟨111⟩ edge dislocation in bcc elements, by host"], "definition": "The defect's energy in the perfect crystal less that at its best place found at the core, each over the same cell without it, so that a positive value means attraction. The defect is defined by the atoms added and removed, and may take any shape.", "cell": "A periodic cell of 414 atoms, 8.0 Å long along the line, has two straight dislocations of opposite sign. Each lies 20 Å from the nearest other, and the cell was strained to cancel its mean normal stresses across the line, which leaves shear stresses of up to 0.3 GPa. One dislocation takes the defect.", "method": "Plane-wave PAW DFT in our DFT code, at 0 K, with no vibrations or spin–orbit coupling. Every run has a cutoff of 330 eV (the middle of its fade, and below the program's default for many elements), with our DFT code's larger frozen core for Ta, and Gaussian smearing of 0.25 eV. PBEsol relaxed the structures, at its own lattice. The values in r²SCAN and RPBE are single points on those, scaled to each one's own volume. Each supercell's energy follows our DFT code's search for lower electronic states, magnetic ones included. The reference is a perfect supercell of 216 atoms with the same length along the line. Forces are under 0.02 eV/Å, with the atoms over 11 Å across the line from the defect held, on a 1×1×2 k-mesh that is shifted by a quarter step. Half-shifted meshes of 2×2×8 and 3×3×8 in the two cells, run from the same moments with no new search, change PBEsol's binding by -0.12 eV, which is added to each method's value. They also decide between places within 0.08 eV.", "search": "At the core the learned potential PET-MAD made 96 relaxations, from unlike hollows and other places and from random leaps. DFT relaxed 2 structures: the lowest of those. The perfect crystal was searched likewise, with 4 in DFT.", "known_errors": "This kind of calculation narrowly missed its check against measurements. r²SCAN gave 9 of 13 bindings within a factor of 1.5 (median error 18%), while H in Al, N in Fe, O in Ta and Ag in Al were 36 to 70% too weak. Differences between like cases had 13 of 16 signs right, but a median error of 53%, where 50% was allowed. That covers only the hosts Al, Fe, Ni, Cu, Ag, Ta and W. In a test with embedded-atom potentials, this cell bound a vacancy 8% more strongly in W and 2% more strongly in Fe than a cell over twice as wide. In 5 DFT repeats, a line at least half as long again changed the binding by 0.015 eV (3%) on average. In 11 random cases, a search twice as wide and from another seed changed none by over 0.03 eV (3%). On nine bindings in Al, Cu, Mo and W, eight of them in smaller cells, r²SCAN in VASP differed by 0.012 eV (2%) on average, and by at most 0.035 eV (9%). On 27 in Al, Nb and Ta it differed by 0.029 eV (4%) on average, and most for Fe, whose moments differed too: by 0.12 eV (14%) in Ta, and by 0.23 eV in Nb, where our DFT code found no binding. In 58 tests of r²SCAN, PBEsol and RPBE on small cells, these settings gave forces within 0.5% of those at 600 eV with the default cores.", "doubts": ["Some of these results are doubtful; see the notes after them."], "binding_energy_eV": {"PBEsol": 4.15, "r²SCAN": 4.05, "RPBE": 3.99}, "agreement": "All find attraction. They span 0.16 eV, or 4% of their mean size.", "by_place": {"about": "PBEsol's binding at each unlike place that it relaxed, on the relaxations' mesh, plus the finer meshes' change of the best place's binding. So the other rows can be 0.1 eV off.", "columns": ["x from the core's middle (Å)", "y", "the clean site's volume (% over the crystal's)", "nearest atoms", "binding (eV)"], "rows": [[0.3, 1.6, 7.2, "a central Ta with 10 Ta at 2.52–3.15 Å", 4.15], [0.0, 1.6, 6.2, "a central Ta with 10 Ta at 2.52–3.12 Å", 4.14]]}, "structures_in_PBEsol": {"about": "Of the main states. Atoms are given in Å from the middle of the defect, with z along the line, and at the core y normal to {110}. The crystal's nearest neighbours are 2.84 Å apart. An interstitial's clean site is the six nearest atoms of the clean cell.", "clean_core": {"atoms_unlike_the_crystal's_by_common_neighbour_analysis_in_8.04_ang_of_line": {"other": 13}}, "at_the_core": {"ang_from_the_core's_middle": 1.7, "side": "away from the extra half-plane (stretched)", "clean_site's_Voronoi_volume_percent_over_the_crystal's": 7.2, "nearest_atoms": "a central Ta with 10 Ta at 2.52–3.15 Å", "host_atoms_that_moved_over_0.3_bonds": 1, "moment_added_to_the_cell_muB": 0.0, "atoms": ["Ta 0.51 -0.01 -0.01", "Ta -2.01 0.02 0.03", "Ta -0.36 -2.35 1.36", "Ta 0.17 2.38 -1.36", "Ta -0.05 0.18 2.77", "Ta -1.13 -2.32 -1.38", "Ta 3.04 0.19 -0.06", "Ta 1.30 2.40 1.36", "Ta 1.50 -2.35 -1.29", "Ta 1.51 0.18 -2.75", "Ta -1.63 0.20 -2.76", "Ta -1.80 2.40 1.38", "Ta 2.27 -2.19 1.41", "Ta -2.98 -2.32 1.30", "Ta -2.89 2.44 -1.35", "Ta -3.13 0.21 2.74"]}, "in_the_perfect_crystal": {"nearest_atoms": "8 Ta at 1.01–2.99 Å from the defect's middle", "host_atoms_that_moved_over_0.3_bonds": 1, "moment_added_to_the_cell_muB": 0.0, "atoms": ["Ta 0.36 0.81 -0.47", "Ta -0.50 -1.14 0.66", "Ta -1.07 -0.24 -2.57", "Ta -1.07 2.13 1.48", "Ta 2.82 -0.25 0.14", "Ta 0.91 -0.15 2.79", "Ta 0.91 -2.51 -1.26", "Ta -2.99 -0.13 0.08", "Ta 1.88 2.22 1.42", "Ta 1.88 -0.15 -2.63", "Ta -2.01 2.21 -1.28", "Ta 1.12 2.80 -1.63", "Ta 1.85 -2.58 1.50", "Ta -2.03 -2.59 -1.20", "Ta -2.04 -0.23 2.85", "Ta -1.26 -3.13 1.82"]}}, "notes_on_the_results": {"doubts": ["A self-interstitial's strain reaches much farther than those of the solutes on which the cells were tested. A dislocation with an edge component can absorb it as a step of climb, so the value is for one in each cell's length of line."]}, "run_times": ["PBEsol relaxation of the host alone in the dipole's cell, with a search for lower electronic states, in our DFT code (414 atoms): 88 s on one H200.", "a search of a defect's sites and shapes, with the learned potential PET-MAD, 2 runs (216 to 414 atoms): 245 to 360 s each on 16 vCPUs (AMD EPYC, Intel Xeon).", "PBEsol relaxation of the defect in the dipole's cell, with a search for lower electronic states, in our DFT code, 2 runs (415 atoms): 85 to 90 s each on one H100.", "PBEsol single point of the host alone in the dipole's cell, on a finer mesh, in our DFT code (414 atoms): 34 s on one H100.", "PBEsol single point of the defect in the dipole's cell, on a finer mesh, in our DFT code, 2 runs (415 atoms): 33 to 34 s each on one H100.", "r²SCAN single point of the defect in the dipole's cell, with a search for lower electronic states, in our DFT code (415 atoms): 119 s on one H100.", "r²SCAN single point of the host alone in the dipole's cell, with a search for lower electronic states, in our DFT code (414 atoms): 118 s on one H100.", "RPBE single point of the defect in the dipole's cell, with a search for lower electronic states, in our DFT code (415 atoms): 68 s on one H100.", "RPBE single point of the host alone in the dipole's cell, with a search for lower electronic states, in our DFT code (414 atoms): 64 s on one H200.", "PBEsol relaxation of the host alone in the perfect supercell, with a search for lower electronic states, in our DFT code (216 atoms): 687 s on 16 vCPUs (AMD EPYC).", "PBEsol relaxation of the defect in the perfect supercell, with a search for lower electronic states, in our DFT code, 4 runs (217 atoms): 28 to 31 s each on one H100.", "PBEsol single point of the host alone in the perfect supercell, on a finer mesh, in our DFT code (216 atoms): 20 s on one H200.", "PBEsol single point of the defect in the perfect supercell, on a finer mesh, in our DFT code (217 atoms): 19 s on one H100.", "r²SCAN single point of the defect in the perfect supercell, with a search for lower electronic states, in our DFT code (217 atoms): 40 s on one H100.", "r²SCAN single point of the host alone in the perfect supercell, with a search for lower electronic states, in our DFT code (216 atoms): 1,145 s on 16 vCPUs (AMD EPYC).", "RPBE single point of the defect in the perfect supercell, with a search for lower electronic states, in our DFT code (217 atoms): 25 s on one H100.", "RPBE single point of the host alone in the perfect supercell, with a search for lower electronic states, in our DFT code (216 atoms): 814 s on 16 vCPUs (AMD EPYC)."]}